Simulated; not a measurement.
{"series": "Thermal ALD from MoH2Cp2 and SiHCl3 and then H2", "what_changes": "the film or its face", "about": "These values are gathered from the members' own records, and the series may have further members that aren't given here. A pair of members is compared in the methods that have both. The methods disagree on it if two put it in opposite orders, each by more than any stated margin, and it's otherwise too close to tell if one is within that margin. Signs are counted likewise. A percentage is null where the mean size is within the margin. Agreement between methods doesn't show that they're right.", "quantities": [{"quantity": "the lowest temperature at which the precursor by itself goes on depositing its metal, or a carbide, nitride, oxide or phosphide of it, in K", "methods_and_checks": ["Our own mean-field simulations of thermal ALD on one face of the film, every 25 °C from 50 to 650 °C, with rate constants from plane-wave DFT: rev-vdW-DF2's structures and vibrations, and each functional's single points. Doses are 10 Pa of the precursor for 2 s and 100 Pa of each co-reactant for 10 s. optB88-vdW is close kin to rev-vdW-DF2, and RPBE has no dispersion, which can give a molecule a false barrier to landing. The model has only the film's own surface and buries free carbon only where a quantity says so, so it can miss the decomposition that ends a real window. It assumes that by-products never return, so that an uphill cycle can run, that a dose of Si or B limits itself, and that just one layer of a compound film can react in a cycle, and mixes freely. It also assumes that H and a co-reactant's own species don't crowd the precursor's, though in DFT's layers they do. Many windows rest on that, so a note gives rev-vdW-DF2's value with shared crowding where it differs. Each cycle has its own list of steps, whose choice can change a carbon-bearing precursor's growth hundreds of times, and decide whether there is any. A full layer can jam, since a step's products need their whole size in it, which can give a false lack of growth. Growth can be very sensitive to those sizes: making one residue 7% smaller cut one cycle's a hundredfold, and giving fragments that differ only in H their own sizes, in place of one, moved some onsets by over 200 K, in several functionals alike. Growth counts as the film's where it's near its composition, the precursor doesn't go on depositing with its residues, and no one foreign solid stays favoured, with over one atom a nm² of its foreign elements on the face, through all the doses (in unlimited growth, the precursor's) of the last cycle, or of most of the last ones where they swing. One usually is after some dose, so a real film may be impure. Growth doesn't count as self-limited where a longer dose of the precursor, or of a co-reactant with Al or Zn, was found to raise the deposit steeply, to several layers. All four functionals put every checked deposition from a halide, a carbonyl or RuO4 too far uphill, by about half of its enthalpy's mean size, so a lack of growth, or etching, may be false even where they agree. This model missed our pass mark against published processes (70% of each outcome right, and temperatures within 50 K, better than guessing their median and 75% in order). So did an earlier version, whose cases guided its changes. It ran at its own doses, on flat faces, and is fitted to no case, but wasn't built blind to any. Growth counted, self-limited or not, at any temperature that the paper tried, unless one foreign solid stayed favoured. The figures are rev-vdW-DF2's. Its new cases are too few for a pass. Of 6 processes that grew the metal, it grew it in 3, but all of those are just old cases with one more dose. In 6 that grew an oxide or a nitride, it grew no metal, but nothing else either. For 7 precursors, its temperatures of decomposition were a mean 219 K from the published ones (42% of the absolute temperature; +162 K with its sign), or 120 K (23%; +40 K) if their carbon can become graphite, against 85 K for guessing their median. Many of the published ones are only upper bounds, and one is disputed. On the old cases, which are no test of the changes, it grew the metal in 19 of the 24 that did (RPBE in 4, and rev-vdW-DF2 in 2 if every adsorbate crowds every other), and wrongly in 3 of the 11 that didn't. It was off by 78 K (16%; +58 K) in 18 lowest reported temperatures of growth, against 47 K for guessing, and by 267 K (50%; +255 K) in 8 of decomposition, or 126 K (24%; +37 K) with graphite, against 86 K. Temperatures outside 50 to 650 °C count as those ends, and without graphite 9 of the 15 precursors didn't decompose below 650 °C. Most of the processes that grew the metal burn the ligands of Ru, Rh or Ir, and none confirms the model's growth from a chloride, or of a silicide or an aluminide. The model also missed our pass mark on published processes for Co, Cu, Ni, Pt, W and four nitrides, with no silicide or aluminide among them. They were listed beforehand, but the model was then changed after runs on closely related cycles, and a few weren't calculated. In rev-vdW-DF2 it grew the metal in 13 of 15 that did (7 if every adsorbate crowds every other, and 4 in RPBE), though two of those were only a Cu precursor's own decomposition. The count stayed at 13 until more of nitrogen's steps were added, which made it 14, but that came after these results had been seen, so the gain is no test. It grew the metal in just 2 of 12 more that had been set aside as poorer tests. It grew a conducting nitride in 2 of 10 that did, and only from 450 °C. Of 28 that gave an oxide, another nitride or nothing, it wrongly grew the conductor in 11 (4 with that crowding), and nothing in 14. With O₂ or O₃ as the only co-reactant, all 12 processes of Co, Cu, Ni and W really gave oxides, but it gave the metal in 7. It was off by a mean 122 K (23% of the absolute temperature; +89 K with its sign) in 11 lowest reported temperatures of growth, most of all on the nitrides, against 79 K for guessing their median. In 11 temperatures of decomposition, many only bounds and none on Cu or Ni, it was off by 264 K (51%; +264 K), or 135 K (26%; +84 K) with graphite, against 66 K. Those figures count as 650 °C the 2 that didn't grow below that, and the 7 that didn't decompose (1 with graphite)."], "members": [{"member": "Mo₃Si(110)", "note": "No temperature can be given in rev-vdW-DF2, r²SCAN+rVV10 and RPBE. With shared crowding, 773 K. Any metal from the precursor by itself grows at this compound face's rates, though it would soon cover the face, so such growth may be false. The precursor's carbon has no sink in the model's main runs, so any that stays shuts the face, and limits the growth by assumption. A lack of deposition by the precursor alone, or a window's upper end, is therefore no sign that it's stable. In the other limit, if its carbon can also become graphite with no barrier, which may be too easy, the precursor alone first goes on depositing at 500 °C in rev-vdW-DF2. Only bare C atoms and chains become graphite, so any other fragments can jam the face, and delay that by over 100 K.", "optB88-vdW": 873.0}, {"member": "Mo₅Si₃(110)", "note": "No temperature can be given in rev-vdW-DF2, r²SCAN+rVV10, optB88-vdW and RPBE. The precursor's carbon has no sink in the model's main runs, so any that stays shuts the face, and limits the growth by assumption. A lack of deposition by the precursor alone, or a window's upper end, is therefore no sign that it's stable. In the other limit, if its carbon can also become graphite with no barrier, which may be too easy, the precursor alone first goes on depositing at 625 °C in rev-vdW-DF2. Only bare C atoms and chains become graphite, so any other fragments can jam the face, and delay that by over 100 K."}, {"member": "hexagonal MoSi₂(10-11)", "note": "No temperature can be given in r²SCAN+rVV10 and RPBE. With shared crowding, 748 K. Any metal from the precursor by itself grows at this compound face's rates, though it would soon cover the face, so such growth may be false. The precursor's carbon has no sink in the model's main runs, so any that stays shuts the face, and limits the growth by assumption. A lack of deposition by the precursor alone, or a window's upper end, is therefore no sign that it's stable. In the other limit, if its carbon can also become graphite with no barrier, which may be too easy, the precursor alone first goes on depositing at 450 °C in rev-vdW-DF2. Only bare C atoms and chains become graphite, so any other fragments can jam the face, and delay that by over 100 K."}, {"member": "tetragonal MoSi₂(110)", "note": "No temperature can be given in rev-vdW-DF2, r²SCAN+rVV10, optB88-vdW and RPBE. As the precursor lands, a ligand already lets go of much of its hold on the metal, so its binding includes that, and its first barriers aren't those of the whole molecule. Whether a search finds such a form is partly chance, and can make similar precursors' binding differ by over 2 eV. The precursor's carbon has no sink in the model's main runs, so any that stays shuts the face, and limits the growth by assumption. A lack of deposition by the precursor alone, or a window's upper end, is therefore no sign that it's stable. In the other limit, if its carbon can also become graphite with no barrier, which may be too easy, the precursor alone first goes on depositing at 575 °C in rev-vdW-DF2. Only bare C atoms and chains become graphite, so any other fragments can jam the face, and delay that by over 100 K."}, {"member": "tetragonal MoSi₂(112)", "note": "No temperature can be given in rev-vdW-DF2, r²SCAN+rVV10 and RPBE. Any metal from the precursor by itself grows at this compound face's rates, though it would soon cover the face, so such growth may be false. The precursor's carbon has no sink in the model's main runs, so any that stays shuts the face, and limits the growth by assumption. A lack of deposition by the precursor alone, or a window's upper end, is therefore no sign that it's stable. In the other limit, if its carbon can also become graphite with no barrier, which may be too easy, the precursor alone still stops up to 650 °C in rev-vdW-DF2. Other residues, or fragments that don't reach bare C, can still shut the face, so that is no sign of stability either.", "optB88-vdW": 898.0}]}, {"quantity": "the lowest temperature at which one dose of the precursor by itself leaves a C atom a nm² in broken ligands, in K", "methods_and_checks": ["Our own mean-field simulations of thermal ALD on one face of the film, every 25 °C from 50 to 650 °C, with rate constants from plane-wave DFT: rev-vdW-DF2's structures and vibrations, and each functional's single points. Doses are 10 Pa of the precursor for 2 s and 100 Pa of each co-reactant for 10 s. optB88-vdW is close kin to rev-vdW-DF2, and RPBE has no dispersion, which can give a molecule a false barrier to landing. The model has only the film's own surface and buries free carbon only where a quantity says so, so it can miss the decomposition that ends a real window. It assumes that by-products never return, so that an uphill cycle can run, that a dose of Si or B limits itself, and that just one layer of a compound film can react in a cycle, and mixes freely. It also assumes that H and a co-reactant's own species don't crowd the precursor's, though in DFT's layers they do. Many windows rest on that, so a note gives rev-vdW-DF2's value with shared crowding where it differs. Each cycle has its own list of steps, whose choice can change a carbon-bearing precursor's growth hundreds of times, and decide whether there is any. A full layer can jam, since a step's products need their whole size in it, which can give a false lack of growth. Growth can be very sensitive to those sizes: making one residue 7% smaller cut one cycle's a hundredfold, and giving fragments that differ only in H their own sizes, in place of one, moved some onsets by over 200 K, in several functionals alike. Growth counts as the film's where it's near its composition, the precursor doesn't go on depositing with its residues, and no one foreign solid stays favoured, with over one atom a nm² of its foreign elements on the face, through all the doses (in unlimited growth, the precursor's) of the last cycle, or of most of the last ones where they swing. One usually is after some dose, so a real film may be impure. Growth doesn't count as self-limited where a longer dose of the precursor, or of a co-reactant with Al or Zn, was found to raise the deposit steeply, to several layers. All four functionals put every checked deposition from a halide, a carbonyl or RuO4 too far uphill, by about half of its enthalpy's mean size, so a lack of growth, or etching, may be false even where they agree. This model missed our pass mark against published processes (70% of each outcome right, and temperatures within 50 K, better than guessing their median and 75% in order). So did an earlier version, whose cases guided its changes. It ran at its own doses, on flat faces, and is fitted to no case, but wasn't built blind to any. Growth counted, self-limited or not, at any temperature that the paper tried, unless one foreign solid stayed favoured. The figures are rev-vdW-DF2's. Its new cases are too few for a pass. Of 6 processes that grew the metal, it grew it in 3, but all of those are just old cases with one more dose. In 6 that grew an oxide or a nitride, it grew no metal, but nothing else either. For 7 precursors, its temperatures of decomposition were a mean 219 K from the published ones (42% of the absolute temperature; +162 K with its sign), or 120 K (23%; +40 K) if their carbon can become graphite, against 85 K for guessing their median. Many of the published ones are only upper bounds, and one is disputed. On the old cases, which are no test of the changes, it grew the metal in 19 of the 24 that did (RPBE in 4, and rev-vdW-DF2 in 2 if every adsorbate crowds every other), and wrongly in 3 of the 11 that didn't. It was off by 78 K (16%; +58 K) in 18 lowest reported temperatures of growth, against 47 K for guessing, and by 267 K (50%; +255 K) in 8 of decomposition, or 126 K (24%; +37 K) with graphite, against 86 K. Temperatures outside 50 to 650 °C count as those ends, and without graphite 9 of the 15 precursors didn't decompose below 650 °C. Most of the processes that grew the metal burn the ligands of Ru, Rh or Ir, and none confirms the model's growth from a chloride, or of a silicide or an aluminide. The model also missed our pass mark on published processes for Co, Cu, Ni, Pt, W and four nitrides, with no silicide or aluminide among them. They were listed beforehand, but the model was then changed after runs on closely related cycles, and a few weren't calculated. In rev-vdW-DF2 it grew the metal in 13 of 15 that did (7 if every adsorbate crowds every other, and 4 in RPBE), though two of those were only a Cu precursor's own decomposition. The count stayed at 13 until more of nitrogen's steps were added, which made it 14, but that came after these results had been seen, so the gain is no test. It grew the metal in just 2 of 12 more that had been set aside as poorer tests. It grew a conducting nitride in 2 of 10 that did, and only from 450 °C. Of 28 that gave an oxide, another nitride or nothing, it wrongly grew the conductor in 11 (4 with that crowding), and nothing in 14. With O₂ or O₃ as the only co-reactant, all 12 processes of Co, Cu, Ni and W really gave oxides, but it gave the metal in 7. It was off by a mean 122 K (23% of the absolute temperature; +89 K with its sign) in 11 lowest reported temperatures of growth, most of all on the nitrides, against 79 K for guessing their median. In 11 temperatures of decomposition, many only bounds and none on Cu or Ni, it was off by 264 K (51%; +264 K), or 135 K (26%; +84 K) with graphite, against 66 K. Those figures count as 650 °C the 2 that didn't grow below that, and the 7 that didn't decompose (1 with graphite)."], "members": [{"member": "Mo₃Si(110)", "note": "Perhaps lower in rev-vdW-DF2, r²SCAN+rVV10 and optB88-vdW. Any metal from the precursor by itself grows at this compound face's rates, though it would soon cover the face, so such growth may be false. The precursor's carbon has no sink in the model's main runs, so any that stays shuts the face, and limits the growth by assumption. A lack of deposition by the precursor alone, or a window's upper end, is therefore no sign that it's stable. In the other limit, if its carbon can also become graphite with no barrier, which may be too easy, the precursor alone first goes on depositing at 500 °C in rev-vdW-DF2. Only bare C atoms and chains become graphite, so any other fragments can jam the face, and delay that by over 100 K.", "rev-vdW-DF2": 323.0, "r²SCAN+rVV10": 323.0, "optB88-vdW": 323.0, "RPBE": 923.0}, {"member": "Mo₅Si₃(110)", "note": "Perhaps lower in rev-vdW-DF2, r²SCAN+rVV10 and optB88-vdW. The precursor's carbon has no sink in the model's main runs, so any that stays shuts the face, and limits the growth by assumption. A lack of deposition by the precursor alone, or a window's upper end, is therefore no sign that it's stable. In the other limit, if its carbon can also become graphite with no barrier, which may be too easy, the precursor alone first goes on depositing at 625 °C in rev-vdW-DF2. Only bare C atoms and chains become graphite, so any other fragments can jam the face, and delay that by over 100 K.", "rev-vdW-DF2": 323.0, "r²SCAN+rVV10": 323.0, "optB88-vdW": 323.0, "RPBE": 773.0}, {"member": "hexagonal MoSi₂(10-11)", "note": "None up to 923 K in RPBE. Perhaps lower in rev-vdW-DF2, r²SCAN+rVV10 and optB88-vdW. With shared crowding, 448 K. Any metal from the precursor by itself grows at this compound face's rates, though it would soon cover the face, so such growth may be false. The precursor's carbon has no sink in the model's main runs, so any that stays shuts the face, and limits the growth by assumption. A lack of deposition by the precursor alone, or a window's upper end, is therefore no sign that it's stable. In the other limit, if its carbon can also become graphite with no barrier, which may be too easy, the precursor alone first goes on depositing at 450 °C in rev-vdW-DF2. Only bare C atoms and chains become graphite, so any other fragments can jam the face, and delay that by over 100 K.", "rev-vdW-DF2": 323.0, "r²SCAN+rVV10": 323.0, "optB88-vdW": 323.0}, {"member": "tetragonal MoSi₂(110)", "note": "Perhaps lower in rev-vdW-DF2, r²SCAN+rVV10, optB88-vdW and RPBE. As the precursor lands, a ligand already lets go of much of its hold on the metal, so its binding includes that, and its first barriers aren't those of the whole molecule. Whether a search finds such a form is partly chance, and can make similar precursors' binding differ by over 2 eV. The precursor's carbon has no sink in the model's main runs, so any that stays shuts the face, and limits the growth by assumption. A lack of deposition by the precursor alone, or a window's upper end, is therefore no sign that it's stable. In the other limit, if its carbon can also become graphite with no barrier, which may be too easy, the precursor alone first goes on depositing at 575 °C in rev-vdW-DF2. Only bare C atoms and chains become graphite, so any other fragments can jam the face, and delay that by over 100 K.", "rev-vdW-DF2": 323.0, "r²SCAN+rVV10": 323.0, "optB88-vdW": 323.0, "RPBE": 323.0}, {"member": "tetragonal MoSi₂(112)", "note": "None up to 923 K in RPBE. Perhaps lower in rev-vdW-DF2, r²SCAN+rVV10 and optB88-vdW. With shared crowding, 673 K. Any metal from the precursor by itself grows at this compound face's rates, though it would soon cover the face, so such growth may be false. The precursor's carbon has no sink in the model's main runs, so any that stays shuts the face, and limits the growth by assumption. A lack of deposition by the precursor alone, or a window's upper end, is therefore no sign that it's stable. In the other limit, if its carbon can also become graphite with no barrier, which may be too easy, the precursor alone still stops up to 650 °C in rev-vdW-DF2. Other residues, or fragments that don't reach bare C, can still shut the face, so that is no sign of stability either.", "rev-vdW-DF2": 323.0, "r²SCAN+rVV10": 323.0, "optB88-vdW": 323.0}], "agreement": {"margin": 25.0, "all methods but RPBE": {"on_each_member's_sign": {"agree": 5, "disagree": 0}, "on_each_pair's_order": {"agree": 0, "disagree": 0, "too_close_to_tell": 10}}, "all methods": {"on_each_member's_sign": {"agree": 5, "disagree": 0}, "on_each_pair's_order": {"agree": 0, "disagree": 0, "too_close_to_tell": 10}}, "r²SCAN+rVV10 against rev-vdW-DF2": {"on_each_member's_sign": {"agree": 5, "disagree": 0}, "on_each_pair's_order": {"agree": 0, "disagree": 0, "too_close_to_tell": 10}, "mean_difference": 0.0, "mean_absolute_difference_as_percent_of_the_mean_size": 0.0, "mean_absolute_difference_in_changes_between_members_as_percent_of_their_mean_size": null}, "optB88-vdW against rev-vdW-DF2": {"on_each_member's_sign": {"agree": 5, "disagree": 0}, "on_each_pair's_order": {"agree": 0, "disagree": 0, "too_close_to_tell": 10}, "mean_difference": 0.0, "mean_absolute_difference_as_percent_of_the_mean_size": 0.0, "mean_absolute_difference_in_changes_between_members_as_percent_of_their_mean_size": null}, "RPBE against rev-vdW-DF2": {"on_each_member's_sign": {"agree": 3, "disagree": 0}, "on_each_pair's_order": {"agree": 0, "disagree": 0, "too_close_to_tell": 3}, "mean_difference": 350.0, "mean_absolute_difference_as_percent_of_the_mean_size": 108.4, "mean_absolute_difference_in_changes_between_members_as_percent_of_their_mean_size": null}}}, {"quantity": "the lowest temperature at which the precursor by itself goes on depositing if its carbon can also become graphite with no barrier, in K", "methods_and_checks": ["Our own mean-field simulations of thermal ALD on one face of the film, every 25 °C from 50 to 650 °C, with rate constants from plane-wave DFT: rev-vdW-DF2's structures and vibrations, and each functional's single points. Doses are 10 Pa of the precursor for 2 s and 100 Pa of each co-reactant for 10 s. optB88-vdW is close kin to rev-vdW-DF2, and RPBE has no dispersion, which can give a molecule a false barrier to landing. The model has only the film's own surface and buries free carbon only where a quantity says so, so it can miss the decomposition that ends a real window. It assumes that by-products never return, so that an uphill cycle can run, that a dose of Si or B limits itself, and that just one layer of a compound film can react in a cycle, and mixes freely. It also assumes that H and a co-reactant's own species don't crowd the precursor's, though in DFT's layers they do. Many windows rest on that, so a note gives rev-vdW-DF2's value with shared crowding where it differs. Each cycle has its own list of steps, whose choice can change a carbon-bearing precursor's growth hundreds of times, and decide whether there is any. A full layer can jam, since a step's products need their whole size in it, which can give a false lack of growth. Growth can be very sensitive to those sizes: making one residue 7% smaller cut one cycle's a hundredfold, and giving fragments that differ only in H their own sizes, in place of one, moved some onsets by over 200 K, in several functionals alike. Growth counts as the film's where it's near its composition, the precursor doesn't go on depositing with its residues, and no one foreign solid stays favoured, with over one atom a nm² of its foreign elements on the face, through all the doses (in unlimited growth, the precursor's) of the last cycle, or of most of the last ones where they swing. One usually is after some dose, so a real film may be impure. Growth doesn't count as self-limited where a longer dose of the precursor, or of a co-reactant with Al or Zn, was found to raise the deposit steeply, to several layers. All four functionals put every checked deposition from a halide, a carbonyl or RuO4 too far uphill, by about half of its enthalpy's mean size, so a lack of growth, or etching, may be false even where they agree. This model missed our pass mark against published processes (70% of each outcome right, and temperatures within 50 K, better than guessing their median and 75% in order). So did an earlier version, whose cases guided its changes. It ran at its own doses, on flat faces, and is fitted to no case, but wasn't built blind to any. Growth counted, self-limited or not, at any temperature that the paper tried, unless one foreign solid stayed favoured. The figures are rev-vdW-DF2's. Its new cases are too few for a pass. Of 6 processes that grew the metal, it grew it in 3, but all of those are just old cases with one more dose. In 6 that grew an oxide or a nitride, it grew no metal, but nothing else either. For 7 precursors, its temperatures of decomposition were a mean 219 K from the published ones (42% of the absolute temperature; +162 K with its sign), or 120 K (23%; +40 K) if their carbon can become graphite, against 85 K for guessing their median. Many of the published ones are only upper bounds, and one is disputed. On the old cases, which are no test of the changes, it grew the metal in 19 of the 24 that did (RPBE in 4, and rev-vdW-DF2 in 2 if every adsorbate crowds every other), and wrongly in 3 of the 11 that didn't. It was off by 78 K (16%; +58 K) in 18 lowest reported temperatures of growth, against 47 K for guessing, and by 267 K (50%; +255 K) in 8 of decomposition, or 126 K (24%; +37 K) with graphite, against 86 K. Temperatures outside 50 to 650 °C count as those ends, and without graphite 9 of the 15 precursors didn't decompose below 650 °C. Most of the processes that grew the metal burn the ligands of Ru, Rh or Ir, and none confirms the model's growth from a chloride, or of a silicide or an aluminide. The model also missed our pass mark on published processes for Co, Cu, Ni, Pt, W and four nitrides, with no silicide or aluminide among them. They were listed beforehand, but the model was then changed after runs on closely related cycles, and a few weren't calculated. In rev-vdW-DF2 it grew the metal in 13 of 15 that did (7 if every adsorbate crowds every other, and 4 in RPBE), though two of those were only a Cu precursor's own decomposition. The count stayed at 13 until more of nitrogen's steps were added, which made it 14, but that came after these results had been seen, so the gain is no test. It grew the metal in just 2 of 12 more that had been set aside as poorer tests. It grew a conducting nitride in 2 of 10 that did, and only from 450 °C. Of 28 that gave an oxide, another nitride or nothing, it wrongly grew the conductor in 11 (4 with that crowding), and nothing in 14. With O₂ or O₃ as the only co-reactant, all 12 processes of Co, Cu, Ni and W really gave oxides, but it gave the metal in 7. It was off by a mean 122 K (23% of the absolute temperature; +89 K with its sign) in 11 lowest reported temperatures of growth, most of all on the nitrides, against 79 K for guessing their median. In 11 temperatures of decomposition, many only bounds and none on Cu or Ni, it was off by 264 K (51%; +264 K), or 135 K (26%; +84 K) with graphite, against 66 K. Those figures count as 650 °C the 2 that didn't grow below that, and the 7 that didn't decompose (1 with graphite)."], "members": [{"member": "Mo₃Si(110)", "note": "Any metal from the precursor by itself grows at this compound face's rates, though it would soon cover the face, so such growth may be false. The precursor's carbon has no sink in the model's main runs, so any that stays shuts the face, and limits the growth by assumption. A lack of deposition by the precursor alone, or a window's upper end, is therefore no sign that it's stable. In the other limit, if its carbon can also become graphite with no barrier, which may be too easy, the precursor alone first goes on depositing at 500 °C in rev-vdW-DF2. Only bare C atoms and chains become graphite, so any other fragments can jam the face, and delay that by over 100 K.", "rev-vdW-DF2": 773.0, "r²SCAN+rVV10": 848.0, "optB88-vdW": 748.0, "RPBE": 923.0}, {"member": "Mo₅Si₃(110)", "note": "No temperature can be given in r²SCAN+rVV10 and RPBE. The precursor's carbon has no sink in the model's main runs, so any that stays shuts the face, and limits the growth by assumption. A lack of deposition by the precursor alone, or a window's upper end, is therefore no sign that it's stable. In the other limit, if its carbon can also become graphite with no barrier, which may be too easy, the precursor alone first goes on depositing at 625 °C in rev-vdW-DF2. Only bare C atoms and chains become graphite, so any other fragments can jam the face, and delay that by over 100 K.", "rev-vdW-DF2": 898.0, "optB88-vdW": 848.0}, {"member": "hexagonal MoSi₂(10-11)", "note": "No temperature can be given in RPBE. Any metal from the precursor by itself grows at this compound face's rates, though it would soon cover the face, so such growth may be false. The precursor's carbon has no sink in the model's main runs, so any that stays shuts the face, and limits the growth by assumption. A lack of deposition by the precursor alone, or a window's upper end, is therefore no sign that it's stable. In the other limit, if its carbon can also become graphite with no barrier, which may be too easy, the precursor alone first goes on depositing at 450 °C in rev-vdW-DF2. Only bare C atoms and chains become graphite, so any other fragments can jam the face, and delay that by over 100 K.", "rev-vdW-DF2": 723.0, "optB88-vdW": 698.0}, {"member": "tetragonal MoSi₂(110)", "note": "No temperature can be given in r²SCAN+rVV10. As the precursor lands, a ligand already lets go of much of its hold on the metal, so its binding includes that, and its first barriers aren't those of the whole molecule. Whether a search finds such a form is partly chance, and can make similar precursors' binding differ by over 2 eV. The precursor's carbon has no sink in the model's main runs, so any that stays shuts the face, and limits the growth by assumption. A lack of deposition by the precursor alone, or a window's upper end, is therefore no sign that it's stable. In the other limit, if its carbon can also become graphite with no barrier, which may be too easy, the precursor alone first goes on depositing at 575 °C in rev-vdW-DF2. Only bare C atoms and chains become graphite, so any other fragments can jam the face, and delay that by over 100 K.", "rev-vdW-DF2": 848.0, "optB88-vdW": 873.0}, {"member": "tetragonal MoSi₂(112)", "note": "No temperature can be given in rev-vdW-DF2, r²SCAN+rVV10, optB88-vdW and RPBE. Any metal from the precursor by itself grows at this compound face's rates, though it would soon cover the face, so such growth may be false. The precursor's carbon has no sink in the model's main runs, so any that stays shuts the face, and limits the growth by assumption. A lack of deposition by the precursor alone, or a window's upper end, is therefore no sign that it's stable. In the other limit, if its carbon can also become graphite with no barrier, which may be too easy, the precursor alone still stops up to 650 °C in rev-vdW-DF2. Other residues, or fragments that don't reach bare C, can still shut the face, so that is no sign of stability either."}]}, {"quantity": "the width of the film's window of self-limited growth up to 400 °C, in K (25 for each temperature in it)", "methods_and_checks": ["Our own mean-field simulations of thermal ALD on one face of the film, every 25 °C from 50 to 650 °C, with rate constants from plane-wave DFT: rev-vdW-DF2's structures and vibrations, and each functional's single points. Doses are 10 Pa of the precursor for 2 s and 100 Pa of each co-reactant for 10 s. optB88-vdW is close kin to rev-vdW-DF2, and RPBE has no dispersion, which can give a molecule a false barrier to landing. The model has only the film's own surface and buries free carbon only where a quantity says so, so it can miss the decomposition that ends a real window. It assumes that by-products never return, so that an uphill cycle can run, that a dose of Si or B limits itself, and that just one layer of a compound film can react in a cycle, and mixes freely. It also assumes that H and a co-reactant's own species don't crowd the precursor's, though in DFT's layers they do. Many windows rest on that, so a note gives rev-vdW-DF2's value with shared crowding where it differs. Each cycle has its own list of steps, whose choice can change a carbon-bearing precursor's growth hundreds of times, and decide whether there is any. A full layer can jam, since a step's products need their whole size in it, which can give a false lack of growth. Growth can be very sensitive to those sizes: making one residue 7% smaller cut one cycle's a hundredfold, and giving fragments that differ only in H their own sizes, in place of one, moved some onsets by over 200 K, in several functionals alike. Growth counts as the film's where it's near its composition, the precursor doesn't go on depositing with its residues, and no one foreign solid stays favoured, with over one atom a nm² of its foreign elements on the face, through all the doses (in unlimited growth, the precursor's) of the last cycle, or of most of the last ones where they swing. One usually is after some dose, so a real film may be impure. Growth doesn't count as self-limited where a longer dose of the precursor, or of a co-reactant with Al or Zn, was found to raise the deposit steeply, to several layers. All four functionals put every checked deposition from a halide, a carbonyl or RuO4 too far uphill, by about half of its enthalpy's mean size, so a lack of growth, or etching, may be false even where they agree. This model missed our pass mark against published processes (70% of each outcome right, and temperatures within 50 K, better than guessing their median and 75% in order). So did an earlier version, whose cases guided its changes. It ran at its own doses, on flat faces, and is fitted to no case, but wasn't built blind to any. Growth counted, self-limited or not, at any temperature that the paper tried, unless one foreign solid stayed favoured. The figures are rev-vdW-DF2's. Its new cases are too few for a pass. Of 6 processes that grew the metal, it grew it in 3, but all of those are just old cases with one more dose. In 6 that grew an oxide or a nitride, it grew no metal, but nothing else either. For 7 precursors, its temperatures of decomposition were a mean 219 K from the published ones (42% of the absolute temperature; +162 K with its sign), or 120 K (23%; +40 K) if their carbon can become graphite, against 85 K for guessing their median. Many of the published ones are only upper bounds, and one is disputed. On the old cases, which are no test of the changes, it grew the metal in 19 of the 24 that did (RPBE in 4, and rev-vdW-DF2 in 2 if every adsorbate crowds every other), and wrongly in 3 of the 11 that didn't. It was off by 78 K (16%; +58 K) in 18 lowest reported temperatures of growth, against 47 K for guessing, and by 267 K (50%; +255 K) in 8 of decomposition, or 126 K (24%; +37 K) with graphite, against 86 K. Temperatures outside 50 to 650 °C count as those ends, and without graphite 9 of the 15 precursors didn't decompose below 650 °C. Most of the processes that grew the metal burn the ligands of Ru, Rh or Ir, and none confirms the model's growth from a chloride, or of a silicide or an aluminide. The model also missed our pass mark on published processes for Co, Cu, Ni, Pt, W and four nitrides, with no silicide or aluminide among them. They were listed beforehand, but the model was then changed after runs on closely related cycles, and a few weren't calculated. In rev-vdW-DF2 it grew the metal in 13 of 15 that did (7 if every adsorbate crowds every other, and 4 in RPBE), though two of those were only a Cu precursor's own decomposition. The count stayed at 13 until more of nitrogen's steps were added, which made it 14, but that came after these results had been seen, so the gain is no test. It grew the metal in just 2 of 12 more that had been set aside as poorer tests. It grew a conducting nitride in 2 of 10 that did, and only from 450 °C. Of 28 that gave an oxide, another nitride or nothing, it wrongly grew the conductor in 11 (4 with that crowding), and nothing in 14. With O₂ or O₃ as the only co-reactant, all 12 processes of Co, Cu, Ni and W really gave oxides, but it gave the metal in 7. It was off by a mean 122 K (23% of the absolute temperature; +89 K with its sign) in 11 lowest reported temperatures of growth, most of all on the nitrides, against 79 K for guessing their median. In 11 temperatures of decomposition, many only bounds and none on Cu or Ni, it was off by 264 K (51%; +264 K), or 135 K (26%; +84 K) with graphite, against 66 K. Those figures count as 650 °C the 2 that didn't grow below that, and the 7 that didn't decompose (1 with graphite)."], "members": [{"member": "Mo₃Si(110)", "note": "Any metal from the precursor by itself grows at this compound face's rates, though it would soon cover the face, so such growth may be false. The precursor's carbon has no sink in the model's main runs, so any that stays shuts the face, and limits the growth by assumption. A lack of deposition by the precursor alone, or a window's upper end, is therefore no sign that it's stable. In the other limit, if its carbon can also become graphite with no barrier, which may be too easy, the precursor alone first goes on depositing at 500 °C in rev-vdW-DF2. Only bare C atoms and chains become graphite, so any other fragments can jam the face, and delay that by over 100 K. ", "rev-vdW-DF2": 0.0, "r²SCAN+rVV10": 0.0, "optB88-vdW": 0.0, "RPBE": 0.0}, {"member": "Mo₅Si₃(110)", "note": "The precursor's carbon has no sink in the model's main runs, so any that stays shuts the face, and limits the growth by assumption. A lack of deposition by the precursor alone, or a window's upper end, is therefore no sign that it's stable. In the other limit, if its carbon can also become graphite with no barrier, which may be too easy, the precursor alone first goes on depositing at 625 °C in rev-vdW-DF2. Only bare C atoms and chains become graphite, so any other fragments can jam the face, and delay that by over 100 K. ", "rev-vdW-DF2": 0.0, "r²SCAN+rVV10": 0.0, "optB88-vdW": 0.0, "RPBE": 0.0}, {"member": "hexagonal MoSi₂(10-11)", "note": "Any metal from the precursor by itself grows at this compound face's rates, though it would soon cover the face, so such growth may be false. The precursor's carbon has no sink in the model's main runs, so any that stays shuts the face, and limits the growth by assumption. A lack of deposition by the precursor alone, or a window's upper end, is therefore no sign that it's stable. In the other limit, if its carbon can also become graphite with no barrier, which may be too easy, the precursor alone first goes on depositing at 450 °C in rev-vdW-DF2. Only bare C atoms and chains become graphite, so any other fragments can jam the face, and delay that by over 100 K. ", "rev-vdW-DF2": 0.0, "r²SCAN+rVV10": 0.0, "optB88-vdW": 0.0, "RPBE": 0.0}, {"member": "tetragonal MoSi₂(110)", "note": "As the precursor lands, a ligand already lets go of much of its hold on the metal, so its binding includes that, and its first barriers aren't those of the whole molecule. Whether a search finds such a form is partly chance, and can make similar precursors' binding differ by over 2 eV. The precursor's carbon has no sink in the model's main runs, so any that stays shuts the face, and limits the growth by assumption. A lack of deposition by the precursor alone, or a window's upper end, is therefore no sign that it's stable. In the other limit, if its carbon can also become graphite with no barrier, which may be too easy, the precursor alone first goes on depositing at 575 °C in rev-vdW-DF2. Only bare C atoms and chains become graphite, so any other fragments can jam the face, and delay that by over 100 K. ", "rev-vdW-DF2": 0.0, "r²SCAN+rVV10": 0.0, "optB88-vdW": 0.0, "RPBE": 0.0}, {"member": "tetragonal MoSi₂(112)", "note": "Any metal from the precursor by itself grows at this compound face's rates, though it would soon cover the face, so such growth may be false. The precursor's carbon has no sink in the model's main runs, so any that stays shuts the face, and limits the growth by assumption. A lack of deposition by the precursor alone, or a window's upper end, is therefore no sign that it's stable. In the other limit, if its carbon can also become graphite with no barrier, which may be too easy, the precursor alone still stops up to 650 °C in rev-vdW-DF2. Other residues, or fragments that don't reach bare C, can still shut the face, so that is no sign of stability either. ", "rev-vdW-DF2": 0.0, "r²SCAN+rVV10": 0.0, "optB88-vdW": 0.0, "RPBE": 0.0}], "agreement": {"margin": 25.0, "all methods but RPBE": {"on_each_member's_sign": {"agree": 0, "disagree": 0, "too_close_to_tell": 5}, "on_each_pair's_order": {"agree": 0, "disagree": 0, "too_close_to_tell": 10}}, "all methods": {"on_each_member's_sign": {"agree": 0, "disagree": 0, "too_close_to_tell": 5}, "on_each_pair's_order": {"agree": 0, "disagree": 0, "too_close_to_tell": 10}}, "r²SCAN+rVV10 against rev-vdW-DF2": {"on_each_member's_sign": {"agree": 0, "disagree": 0, "too_close_to_tell": 5}, "on_each_pair's_order": {"agree": 0, "disagree": 0, "too_close_to_tell": 10}, "mean_difference": 0.0, "mean_absolute_difference_as_percent_of_the_mean_size": null, "mean_absolute_difference_in_changes_between_members_as_percent_of_their_mean_size": null}, "optB88-vdW against rev-vdW-DF2": {"on_each_member's_sign": {"agree": 0, "disagree": 0, "too_close_to_tell": 5}, "on_each_pair's_order": {"agree": 0, "disagree": 0, "too_close_to_tell": 10}, "mean_difference": 0.0, "mean_absolute_difference_as_percent_of_the_mean_size": null, "mean_absolute_difference_in_changes_between_members_as_percent_of_their_mean_size": null}, "RPBE against rev-vdW-DF2": {"on_each_member's_sign": {"agree": 0, "disagree": 0, "too_close_to_tell": 5}, "on_each_pair's_order": {"agree": 0, "disagree": 0, "too_close_to_tell": 10}, "mean_difference": 0.0, "mean_absolute_difference_as_percent_of_the_mean_size": null, "mean_absolute_difference_in_changes_between_members_as_percent_of_their_mean_size": null}}}]}